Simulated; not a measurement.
{"material": "P-4m2 HgCdTe₂(100) [zincblende (110)] on P-4m2 Ga₂AsP(100) [zincblende (110)]", "family": "junctions of semiconductors and insulators", "design": {"substrate": "Ga2AsP", "film": "HgCdTe2", "fit": 1}, "method": "One abrupt interface between two stoichiometric slabs in vacuum, at 0 K, with the film strained to the substrate. Indices are on the axes of each space group's standard setting. Each crystal was relaxed beforehand in r²SCAN+rVV10 in VASP. The learned potential PET-MAD ranked its faces and endings, and with D3 chose the arrangement, and but for magnetic metals and some other magnets set the film's thinning and inner displacements and each slab's far face, which DFT holds as they are. r²SCAN+rVV10 in our DFT code (PAW, 480 eV, dipole correction) relaxed up to 6 Å on each side of the interface, and the same atoms of each slab alone, for up to three pairs of endings. The values are those of the pair with the highest work of separation less the cost of its two cuts, which is the potential's less what the bare slabs gain in DFT. Band edges are those of the unstrained bulk crystals in HSE06, plus any spin–orbit shift from r²SCAN in VASP, lined up by the atoms' potentials in each slab's middle, and followed to the interface along any field there.", "check_against_measurements": {"summary": "The valence offsets were compared with published measurements on 103 pairs, whatever face was measured, and the conduction offsets on 40, many of them derived from measured gaps. They were 0.91 and 0.93 eV off (root mean square). Half of the valence offsets were within 0.38 eV, but 19 missed by over 1 eV, and the worst by 3.9 eV. Sorted afterwards, those with a face that is said to be made neutral by a partly filled plane, or with a warning of a field, did no better than predicting no change, and those with a gap of over 6 eV were about 1.2 eV off. The work and the dipole are unchecked. About a fifth of the library was added after this comparison: most of its magnets, ordered alloys and semimetals, every crystal of over 24 atoms, and those with Pr, Nd or a noble gas.", "properties": {"valence offset": {"bar": "missed, with a mean error in a change of 0.92 eV, against a bar of 0.35 and 1.76 for predicting no change", "least_change_taken_as_resolved": "0.95 eV"}, "conduction offset": {"bar": "missed, with a mean error in a change of 0.70 eV, against a bar of 0.35 and 1.42 for predicting no change", "least_change_taken_as_resolved": "0.95 eV"}}}, "warnings": ["Spin–orbit coupling may close or invert HgCdTe₂'s gap, which these edges don't allow for, so they may be out by a few tenths of an eV.", "Under this face, Ga₂AsP's ordered cell has planes with unlike shares of As and P, where a random alloy's are alike. So its bare levels and the values belong to this ordering and ending, and needn't be the alloy's.", "Under this face, HgCdTe₂'s ordered cell has planes with unlike shares of Hg and Cd, where a random alloy's are alike. So its bare levels and the values belong to this ordering and ending, and needn't be the alloy's.", "Ga₂AsP is a small ordered cell, which stands for a crystal whose mixed atoms are usually disordered. Its gap and band edges may differ from a random one's by a few tenths of an eV.", "HgCdTe₂ is a small ordered cell, which stands for a crystal whose mixed atoms are usually disordered. Its gap and band edges may differ from a random one's by a few tenths of an eV.", "Nothing tests how far the two crystals would react in time, or whether this interface could be grown. Other faces, endings or oxygen contents can give very different values."], "caution": "Some of these results are doubtful; see the notes after them.", "substrate": {"formula": "Ga2AsP", "space_group": "P-4m2", "lattice_lengths_A": [3.912, 3.912, 5.561], "face": "(100)", "cells_in_the_ending": 1, "outer_planes_before_relaxing": "GaP, GaAs at 2.0 Å", "on_the_relaxed_bare_face": "each element's outermost atom lies at a depth of 0.0 Å for P, 0.5 Å for Ga and 2.1 Å for As", "hse06_gap_eV": 1.76, "r2scan_rvv10_gap_without_spin_orbit_coupling_eV": 1.45, "spin_orbit_coupling_included": true, "bare_ionisation_energy_eV": 5.4, "bare_electron_affinity_eV": 3.64}, "film": {"formula": "HgCdTe2", "space_group": "P-4m2", "lattice_lengths_A": [4.609, 4.609, 6.555], "face": "(100)", "cells_in_the_ending": 1, "outer_planes_before_relaxing": "HgTe, CdTe at 2.3 Å", "on_the_relaxed_bare_face": "each element's outermost atom lies at a depth of 0.0 Å for Te, 0.9 Å for Hg and 2.5 Å for Cd", "note": "The lattice lengths are the unstrained crystal's, and the bare levels the strained film's.", "hse06_gap_eV": 0.43, "r2scan_rvv10_gap_without_spin_orbit_coupling_eV": 0.29, "spin_orbit_coupling_included": true, "bare_ionisation_energy_eV": 5.18, "bare_electron_affinity_eV": 4.75}, "fit": "3 cells of HgCdTe₂(100) on 4 of Ga₂AsP(100), with [011] along [010], in 87.0 Å² and 156 atoms; the film is strained by −1.6% and −2.4% in the plane and +2.1% along its normal", "values": {"valence_offset_eV": 0.16, "conduction_offset_eV": -1.16, "work_of_separation_J_per_m2": 0.58, "shortest_distance_across_A": 2.48, "interface_dipole_eV": -0.05, "alignment": "straddling (type I), with the lower conduction edge in HgCdTe₂ and the higher valence edge in HgCdTe₂"}, "standard_errors": {}, "definitions": {"valence_offset_eV": "The film's valence edge less the substrate's.", "conduction_offset_eV": "The film's conduction edge less the substrate's.", "work_of_separation_J_per_m2": "The energy to part the interface into two relaxed slabs, with the film still strained.", "shortest_distance_across_A": "The shortest distance between an atom of the substrate and one of the film.", "interface_dipole_eV": "How far joining raises the film's levels against the substrate's, from where a common vacuum level puts them."}, "search": ["the learned potential PET-MAD, with D3's dispersion, relaxed 64 placings of 4 pairs of endings, and has a work of separation of 0.57 J/m² for this one", "Ga₂AsP ends, before relaxing and in one cell of its face, in GaP, GaAs at 2.0 Å", "HgCdTe₂ ends, before relaxing and in one cell of its face, in HgTe, CdTe at 2.3 Å", "Ga₂AsP's indices are on its ordered cell's axes, and its (100) is the (110) face of its parent zincblende", "HgCdTe₂'s indices are on its ordered cell's axes, and its (100) is the (110) face of its parent zincblende"], "other_endings": ["in the same DFT with HgCdTe₂ ending in CdTe, HgTe at 2.3 Å, which ranks 0.03 J/m² behind: valence offset −0.04 eV, conduction offset −1.37 eV, dipole −0.37 eV and work of separation 0.55 J/m², with a bare ionisation energy of 5.07 eV for HgCdTe₂ and Te–P nearest across (its joined cell's furthest atom, of Cd, moved 1.21 Å; less sure, for a rearranged joined cell)", "in the same DFT with Ga₂AsP ending in GaAs, GaP at 2.0 Å, which ranks 0.16 J/m² behind: valence offset −0.01 eV, conduction offset −1.34 eV, dipole −0.21 eV and work of separation 0.42 J/m², with a bare ionisation energy of 5.38 eV for Ga₂AsP and Hg–Ga nearest across (its joined cell's furthest atom, of Hg, moved 1.52 Å; less sure, for a rearranged joined cell and the start of a reaction or of mixing)"], "bonding": "shortest distance across 2.48 Å (Hg–P, the film's atom first); contacts within 1.17 times their covalent radii and 0.7 Å of both atoms' shortest: Hg–P 2.3 per nm² at 2.48–2.55 Å, Te–P 1.1 per nm² at 2.50 Å, Hg–Ga 1.1 per nm² at 2.50 Å, Te–Ga 2.3 per nm² at 2.66–2.71 Å", "structure": {"cell_A": [[7.824, 0.0, 0.0], [0.0, 11.122, 0.0], [0.0, 0.0, 60.48]], "symbols": "Ga As Ga P Ga As Ga P Ga As Ga P Ga As Ga P Ga As Ga P Ga As Ga P Ga As Ga P Ga As Ga P Ga As Ga P Ga As Ga P Ga As Ga P Ga As Ga P Ga As Ga P Ga As Ga P Ga As Ga P Ga As Ga P Ga As Ga P Ga As Ga P Ga As Ga P Ga As Ga P Ga As Ga P Ga As Ga P Ga As Ga P Ga As Ga P Cd Te Hg Te Cd Te Hg Te Cd Te Hg Te Cd Te Hg Te Cd Te Hg Te Cd Te Hg Te Cd Te Hg Te Cd Te Hg Te Cd Te Hg Te Cd Te Hg Te Cd Te Hg Te Cd Te Hg Te Cd Te Hg Te Cd Te Hg Te Cd Te Hg Te", "substrate_atoms": 96, "positions_from_the_learned_potential_A": [[1.96, 4.55, 8.23], [0.0, 0.17, 7.49], [0.01, 1.43, 9.62], [1.96, 2.78, 9.76], [1.96, 4.15, 11.71], [0.0, 0.04, 11.66], [0.0, 1.44, 13.64], [1.96, 2.78, 13.64], [1.96, 4.12, 15.6], [0.0, 0.0, 15.6], [0.0, 1.44, 17.55], [1.96, 2.78, 17.55], [1.96, 4.12, 19.51], [0.0, 0.0, 19.51], [0.0, 1.44, 21.46], [1.96, 2.78, 21.46], [1.96, 4.12, 23.42], [0.0, 0.0, 23.42], [7.8, 1.4, 25.43], [1.95, 2.75, 25.32], [2.02, 4.21, 27.15], [7.8, 11.12, 27.47], [0.02, 1.65, 29.3], [2.03, 2.86, 29.01], [1.96, 10.11, 8.23], [0.0, 5.73, 7.49], [0.01, 7.0, 9.62], [1.96, 8.34, 9.76], [1.96, 9.71, 11.71], [0.0, 5.6, 11.66], [0.0, 7.0, 13.64], [1.96, 8.34, 13.64], [1.96, 9.68, 15.6], [0.0, 5.56, 15.6], [0.0, 7.0, 17.55], [1.96, 8.34, 17.55], [1.96, 9.68, 19.51], [0.0, 5.56, 19.51], [0.0, 7.0, 21.46], [1.96, 8.34, 21.46], [1.96, 9.68, 23.42], [0.0, 5.56, 23.42], [7.82, 7.01, 25.36], [1.95, 8.35, 25.38], [1.89, 9.65, 27.37], [7.81, 5.52, 27.25], [7.77, 6.88, 29.21], [1.82, 8.3, 29.32], [5.87, 4.55, 8.23], [3.91, 0.17, 7.49], [3.92, 1.43, 9.62], [5.87, 2.78, 9.76], [5.87, 4.15, 11.71], [3.92, 0.04, 11.66], [3.91, 1.44, 13.64], [5.87, 2.78, 13.64], [5.87, 4.12, 15.6], [3.91, 0.0, 15.6], [3.91, 1.44, 17.55], [5.87, 2.78, 17.55], [5.87, 4.12, 19.51], [3.91, 0.0, 19.51], [3.91, 1.44, 21.46], [5.87, 2.78, 21.46], [5.87, 4.12, 23.42], [3.91, 0.0, 23.42], [3.91, 1.41, 25.37], [5.85, 2.77, 25.38], [5.87, 4.07, 27.36], [3.9, 11.03, 27.33], [4.05, 1.74, 28.83], [5.89, 2.96, 29.45], [5.87, 10.11, 8.23], [3.91, 5.73, 7.49], [3.92, 7.0, 9.62], [5.87, 8.34, 9.76], [5.87, 9.71, 11.71], [3.92, 5.6, 11.66], [3.91, 7.0, 13.64], [5.87, 8.34, 13.64], [5.87, 9.68, 15.6], [3.91, 5.56, 15.6], [3.91, 7.0, 17.55], [5.87, 8.34, 17.55], [5.87, 9.68, 19.51], [3.91, 5.56, 19.51], [3.91, 7.0, 21.46], [5.87, 8.34, 21.46], [5.87, 9.68, 23.42], [3.91, 5.56, 23.42], [3.92, 7.01, 25.39], [5.88, 8.35, 25.36], [5.87, 9.66, 27.32], [3.96, 5.61, 27.37], [3.75, 6.95, 29.43], [5.78, 8.22, 29.23], [1.88, 6.29, 52.13], [7.3, 5.22, 52.99], [6.28, 5.94, 50.5], [3.56, 5.08, 50.3], [2.24, 6.02, 48.02], [7.43, 5.11, 48.02], [6.18, 6.04, 45.67], [3.51, 5.15, 45.66], [2.24, 6.02, 43.31], [7.43, 5.11, 43.31], [6.18, 6.04, 40.96], [3.51, 5.15, 40.95], [2.24, 6.02, 38.6], [7.43, 5.11, 38.61], [6.18, 6.04, 36.25], [3.51, 5.15, 36.25], [2.32, 6.11, 33.94], [7.59, 4.95, 34.03], [7.44, 5.71, 31.39], [4.1, 5.68, 31.76], [4.49, 10.0, 52.13], [2.09, 8.92, 52.99], [1.06, 9.64, 50.5], [6.17, 8.79, 50.3], [4.85, 9.73, 48.02], [2.21, 8.82, 48.02], [0.96, 9.75, 45.67], [6.11, 8.86, 45.66], [4.85, 9.73, 43.31], [2.21, 8.82, 43.31], [0.96, 9.75, 40.96], [6.11, 8.86, 40.95], [4.85, 9.73, 38.6], [2.21, 8.82, 38.61], [0.96, 9.75, 36.25], [6.11, 8.86, 36.25], [4.84, 9.88, 33.91], [2.2, 8.88, 33.9], [1.15, 9.47, 31.41], [6.03, 9.8, 31.16], [7.1, 2.59, 52.13], [4.69, 1.51, 52.99], [3.67, 2.23, 50.5], [0.95, 1.37, 50.3], [7.46, 2.32, 48.02], [4.82, 1.41, 48.02], [3.57, 2.34, 45.67], [0.9, 1.44, 45.66], [7.46, 2.32, 43.31], [4.82, 1.41, 43.31], [3.57, 2.34, 40.96], [0.9, 1.44, 40.95], [7.46, 2.32, 38.6], [4.82, 1.41, 38.61], [3.57, 2.34, 36.25], [0.9, 1.44, 36.25], [7.17, 2.13, 34.04], [4.52, 1.55, 33.69], [2.66, 3.4, 31.46], [0.89, 1.22, 31.83]], "relaxed_positions_A": [[1.96, 4.55, 8.23], [0.0, 0.17, 7.49], [0.01, 1.43, 9.62], [1.96, 2.78, 9.76], [1.96, 4.15, 11.71], [0.0, 0.04, 11.66], [0.0, 1.44, 13.64], [1.96, 2.78, 13.64], [1.96, 4.12, 15.6], [0.0, 0.0, 15.6], [0.0, 1.44, 17.55], [1.96, 2.78, 17.55], [1.96, 4.12, 19.51], [0.0, 0.0, 19.51], [0.0, 1.44, 21.46], [1.96, 2.78, 21.46], [1.96, 4.12, 23.42], [0.0, 0.0, 23.42], [7.8, 1.41, 25.43], [1.95, 2.76, 25.33], [2.01, 4.22, 27.16], [7.8, 11.13, 27.47], [0.02, 1.65, 29.32], [2.04, 2.86, 29.02], [1.96, 10.11, 8.23], [0.0, 5.73, 7.49], [0.01, 7.0, 9.62], [1.96, 8.34, 9.76], [1.96, 9.71, 11.71], [0.0, 5.6, 11.66], [0.0, 7.0, 13.64], [1.96, 8.34, 13.64], [1.96, 9.68, 15.6], [0.0, 5.56, 15.6], [0.0, 7.0, 17.55], [1.96, 8.34, 17.55], [1.96, 9.68, 19.51], [0.0, 5.56, 19.51], [0.0, 7.0, 21.46], [1.96, 8.34, 21.46], [1.96, 9.68, 23.42], [0.0, 5.56, 23.42], [7.82, 7.01, 25.36], [1.96, 8.35, 25.39], [1.89, 9.66, 27.37], [7.81, 5.53, 27.26], [7.77, 6.89, 29.25], [1.84, 8.3, 29.31], [5.87, 4.55, 8.23], [3.91, 0.17, 7.49], [3.92, 1.43, 9.62], [5.87, 2.78, 9.76], [5.87, 4.15, 11.71], [3.92, 0.04, 11.66], [3.91, 1.44, 13.64], [5.87, 2.78, 13.64], [5.87, 4.12, 15.6], [3.91, 0.0, 15.6], [3.91, 1.44, 17.55], [5.87, 2.78, 17.55], [5.87, 4.12, 19.51], [3.91, 0.0, 19.51], [3.91, 1.44, 21.46], [5.87, 2.78, 21.46], [5.87, 4.12, 23.42], [3.91, 0.0, 23.42], [3.91, 1.42, 25.38], [5.85, 2.77, 25.38], [5.87, 4.07, 27.37], [3.91, 11.04, 27.35], [4.07, 1.75, 28.85], [5.91, 2.98, 29.46], [5.87, 10.11, 8.23], [3.91, 5.73, 7.49], [3.92, 7.0, 9.62], [5.87, 8.34, 9.76], [5.87, 9.71, 11.71], [3.92, 5.6, 11.66], [3.91, 7.0, 13.64], [5.87, 8.34, 13.64], [5.87, 9.68, 15.6], [3.91, 5.56, 15.6], [3.91, 7.0, 17.55], [5.87, 8.34, 17.55], [5.87, 9.68, 19.51], [3.91, 5.56, 19.51], [3.91, 7.0, 21.46], [5.87, 8.34, 21.46], [5.87, 9.68, 23.42], [3.91, 5.56, 23.42], [3.92, 7.02, 25.39], [5.88, 8.35, 25.36], [5.88, 9.65, 27.33], [3.96, 5.62, 27.38], [3.77, 6.96, 29.44], [5.79, 8.23, 29.25], [1.89, 6.26, 52.13], [7.31, 5.18, 52.99], [6.28, 5.9, 50.5], [3.56, 5.04, 50.3], [2.25, 5.99, 48.02], [7.43, 5.08, 48.02], [6.18, 6.01, 45.67], [3.51, 5.12, 45.66], [2.25, 5.99, 43.31], [7.43, 5.08, 43.31], [6.18, 6.01, 40.96], [3.51, 5.12, 40.95], [2.25, 5.99, 38.6], [7.43, 5.08, 38.61], [6.18, 6.01, 36.25], [3.51, 5.12, 36.25], [2.3, 6.07, 33.93], [7.59, 4.91, 34.06], [7.43, 5.68, 31.41], [4.13, 5.7, 31.76], [4.5, 9.97, 52.13], [2.09, 8.89, 52.99], [1.06, 9.61, 50.5], [6.17, 8.75, 50.3], [4.86, 9.7, 48.02], [2.21, 8.79, 48.02], [0.96, 9.72, 45.67], [6.12, 8.82, 45.66], [4.86, 9.7, 43.31], [2.21, 8.79, 43.31], [0.96, 9.72, 40.96], [6.12, 8.82, 40.95], [4.86, 9.7, 38.6], [2.21, 8.79, 38.61], [0.96, 9.72, 36.25], [6.12, 8.82, 36.25], [4.83, 9.85, 33.91], [2.19, 8.84, 33.91], [1.17, 9.48, 31.39], [6.02, 9.84, 31.15], [7.1, 2.55, 52.13], [4.7, 1.47, 52.99], [3.67, 2.19, 50.5], [0.96, 1.34, 50.3], [7.46, 2.28, 48.02], [4.82, 1.37, 48.02], [3.57, 2.3, 45.67], [0.9, 1.41, 45.66], [7.46, 2.28, 43.31], [4.82, 1.37, 43.31], [3.57, 2.3, 40.96], [0.9, 1.41, 40.95], [7.46, 2.28, 38.6], [4.82, 1.37, 38.61], [3.57, 2.3, 36.25], [0.9, 1.41, 36.25], [7.16, 2.09, 34.04], [4.52, 1.52, 33.71], [2.57, 3.51, 31.42], [0.92, 1.23, 31.85]], "largest_force_eV_per_A": 0.033}, "notes_on_the_results": {"warnings": ["The joined cell has rearranged, moving an atom of Hg in HgCdTe₂ by 1.6 Å, and another search could end elsewhere."]}, "run_times": ["structure search with the learned potential PET-MAD and D3 (156 atoms): 422 s on 16 vCPUs (AMD EPYC).", "r²SCAN+rVV10 potentials and edges of a bulk crystal in our DFT code, 2 runs (4 atoms): 4 to 7 s each on 16 vCPUs (AMD EPYC, Intel Xeon).", "HSE06 band edges of a bulk crystal in our DFT code, 2 runs (4 atoms): 6 to 8 s each on 16 vCPUs (AMD EPYC).", "r²SCAN+rVV10 relaxation of a slab in our DFT code, 7 runs (60 to 156 atoms): 41 to 324 s each on 16 vCPUs (AMD EPYC).", "r²SCAN+rVV10 single point of a slab in our DFT code, 7 runs (60 to 156 atoms): 54 to 431 s each on 16 vCPUs (AMD EPYC, Intel Xeon)."]}